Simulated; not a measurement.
{"series": "Adsorption of the chlorosilanes on Si(111), with one Cl on each top Si atom", "what_changes": "the number of Cl", "about": "These values are gathered from the members' own records, and the series may have further members that aren't given here. A pair of members is compared in the methods that have both. The methods disagree on it if two put it in opposite orders, each by more than any stated margin, and it's otherwise too close to tell if one is within that margin. Signs are counted likewise. A percentage is null where the mean size is within the margin. Agreement between methods doesn't show that they're right.", "quantities": [{"quantity": "adsorption energy, in eV", "methods_and_checks": ["Plane-wave PAW DFT, with one adsorbate in a periodic slab's cell. A learned potential proposed the poses, r²SCAN+rVV10 relaxed the best, and the other functionals took its lowest structure, which they relaxed again on metals and left as it was elsewhere, so another form may be lower in them. Each value is for the lowest structure found in which the adsorbate stays whole, counted from the clean slab and the free adsorbate, and is negative for binding. A member that reacted in every start, or in effect in its lowest structure, is missing. Reactions weren't searched for and no barrier was calculated, so a member with no remark on a lower product may be only metastable too. Members can also differ in their cell, as each one's coverage shows, and unlike surfaces in their slab's thickness and in how fully they're ended."], "members": [{"member": "SiH4", "note": "0.9 per nm²; no bond to the surface; its class is unchecked against measurements", "r²SCAN+rVV10": -0.14, "rev-vdW-DF2": -0.14, "RPBE-D3": -0.14, "HSE06-D3": -0.18, "ωB97M-V": -0.16}, {"member": "SiH2Cl2", "note": "0.9 per nm²; no bond to the surface; its class is unchecked against measurements", "r²SCAN+rVV10": -0.25, "rev-vdW-DF2": -0.23, "RPBE-D3": -0.23, "HSE06-D3": -0.31, "ωB97M-V": -0.28}, {"member": "SiHCl3", "note": "0.9 per nm²; no bond to the surface; its class is unchecked against measurements", "r²SCAN+rVV10": -0.29, "rev-vdW-DF2": -0.27, "RPBE-D3": -0.26, "HSE06-D3": -0.36, "ωB97M-V": -0.33}, {"member": "SiCl4", "note": "0.9 per nm²; no bond to the surface; its class is unchecked against measurements", "r²SCAN+rVV10": -0.3, "rev-vdW-DF2": -0.28, "RPBE-D3": -0.27, "HSE06-D3": -0.37, "ωB97M-V": -0.35}], "agreement": {"margin": 0.05, "all methods": {"on_each_member's_sign": {"agree": 4, "disagree": 0}, "on_each_pair's_order": {"agree": 3, "disagree": 0, "too_close_to_tell": 3}}, "rev-vdW-DF2 against r²SCAN+rVV10": {"on_each_member's_sign": {"agree": 4, "disagree": 0}, "on_each_pair's_order": {"agree": 3, "disagree": 0, "too_close_to_tell": 3}, "mean_difference": 0.015, "mean_absolute_difference_as_percent_of_the_mean_size": 6.1, "mean_absolute_difference_in_changes_between_members_as_percent_of_their_mean_size": 11.5}, "RPBE-D3 against r²SCAN+rVV10": {"on_each_member's_sign": {"agree": 4, "disagree": 0}, "on_each_pair's_order": {"agree": 3, "disagree": 0, "too_close_to_tell": 3}, "mean_difference": 0.02, "mean_absolute_difference_as_percent_of_the_mean_size": 8.2, "mean_absolute_difference_in_changes_between_members_as_percent_of_their_mean_size": 19.2}, "HSE06-D3 against r²SCAN+rVV10": {"on_each_member's_sign": {"agree": 4, "disagree": 0}, "on_each_pair's_order": {"agree": 3, "disagree": 0, "too_close_to_tell": 3}, "mean_difference": -0.06, "mean_absolute_difference_as_percent_of_the_mean_size": 24.5, "mean_absolute_difference_in_changes_between_members_as_percent_of_their_mean_size": 19.2}, "ωB97M-V against r²SCAN+rVV10": {"on_each_member's_sign": {"agree": 4, "disagree": 0}, "on_each_pair's_order": {"agree": 3, "disagree": 0, "too_close_to_tell": 3}, "mean_difference": -0.035, "mean_absolute_difference_as_percent_of_the_mean_size": 14.3, "mean_absolute_difference_in_changes_between_members_as_percent_of_their_mean_size": 19.2}}}]}